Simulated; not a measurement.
{"series": "Adsorption of C4F8 on Si(111)", "what_changes": "how the surface is ended", "about": "These values are gathered from the members' own records, and the series may have further members that aren't given here. A pair of members is compared in the methods that have both. The methods disagree on it if two put it in opposite orders, each by more than any stated margin, and it's otherwise too close to tell if one is within that margin. Signs are counted likewise. A percentage is null where the mean size is within the margin. Agreement between methods doesn't show that they're right.", "quantities": [{"quantity": "adsorption energy, in eV", "methods_and_checks": ["Plane-wave PAW DFT, with one adsorbate in a periodic slab's cell. A learned potential proposed the poses, r²SCAN+rVV10 relaxed the best, and the other functionals took its lowest structure, which they relaxed again on metals and left as it was elsewhere, so another form may be lower in them. Each value is for the lowest structure found in which the adsorbate stays whole, counted from the clean slab and the free adsorbate, and is negative for binding. A member that reacted in every start, or in effect in its lowest structure, is missing. Reactions weren't searched for and no barrier was calculated, so a member with no remark on a lower product may be only metastable too. Members can also differ in their cell, as each one's coverage shows, and unlike surfaces in their slab's thickness and in how fully they're ended."], "members": [{"member": "Si(111), with one CH₃ on each top Si atom", "note": "0.9 per nm²; no bond to the surface; its class is unchecked against measurements", "r²SCAN+rVV10": -0.3, "rev-vdW-DF2": -0.23, "RPBE-D3": -0.19, "HSE06-D3": -0.21, "ωB97M-V": -0.3}, {"member": "Si(111), with one Cl on each top Si atom", "note": "0.9 per nm²; no bond to the surface; its class is unchecked against measurements", "r²SCAN+rVV10": -0.27, "rev-vdW-DF2": -0.21, "RPBE-D3": -0.16, "HSE06-D3": -0.21, "ωB97M-V": -0.28}, {"member": "Si(111), with one H on each top Si atom", "note": "0.9 per nm²; no bond to the surface; its class is unchecked against measurements", "r²SCAN+rVV10": -0.23, "rev-vdW-DF2": -0.22, "RPBE-D3": -0.18, "HSE06-D3": -0.22, "ωB97M-V": -0.27}], "agreement": {"margin": 0.05, "all methods": {"on_each_member's_sign": {"agree": 3, "disagree": 0}, "on_each_pair's_order": {"agree": 0, "disagree": 0, "too_close_to_tell": 3}}, "rev-vdW-DF2 against r²SCAN+rVV10": {"on_each_member's_sign": {"agree": 3, "disagree": 0}, "on_each_pair's_order": {"agree": 0, "disagree": 0, "too_close_to_tell": 3}, "mean_difference": 0.0467, "mean_absolute_difference_as_percent_of_the_mean_size": 17.5, "mean_absolute_difference_in_changes_between_members_as_percent_of_their_mean_size": null}, "RPBE-D3 against r²SCAN+rVV10": {"on_each_member's_sign": {"agree": 3, "disagree": 0}, "on_each_pair's_order": {"agree": 0, "disagree": 0, "too_close_to_tell": 3}, "mean_difference": 0.09, "mean_absolute_difference_as_percent_of_the_mean_size": 33.8, "mean_absolute_difference_in_changes_between_members_as_percent_of_their_mean_size": null}, "HSE06-D3 against r²SCAN+rVV10": {"on_each_member's_sign": {"agree": 3, "disagree": 0}, "on_each_pair's_order": {"agree": 0, "disagree": 0, "too_close_to_tell": 3}, "mean_difference": 0.0533, "mean_absolute_difference_as_percent_of_the_mean_size": 20.0, "mean_absolute_difference_in_changes_between_members_as_percent_of_their_mean_size": null}, "ωB97M-V against r²SCAN+rVV10": {"on_each_member's_sign": {"agree": 3, "disagree": 0}, "on_each_pair's_order": {"agree": 0, "disagree": 0, "too_close_to_tell": 3}, "mean_difference": -0.0167, "mean_absolute_difference_as_percent_of_the_mean_size": 6.3, "mean_absolute_difference_in_changes_between_members_as_percent_of_their_mean_size": null}}}]}